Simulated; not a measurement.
{"property": "local vibrational modes of a defect", "host": "zinc-blende BAs", "formula": "BAs", "defect": "As on a site of B paired with an interstitial H", "symbol": "As_B–H_i", "charge": "+1", "space_group_of_the_host": "F-43m", "series": ["Local modes of an interstitial H paired with another defect, in zinc-blende BAs", "Local modes of As_B–H_i in zinc-blende BAs, by charge", "Local modes of As_B–H_i(+1) across hosts"], "method": "Every value is calculated by DFT, and not measured, in the plane-wave PAW program VASP 6.6.1, and is in the meta-GGA r²SCAN unless it's under another method's name. The cell has 64 sites, on the lattice of r²SCAN in our DFT code, with a shifted 2×2×2 k-mesh, a cutoff of 500 eV and the PAW files As_GW, B_GW and H_GW. Its charge has a uniform background, and its forces no correction for that. Each run began with a rough one in PBEsol, from neutral atoms, whose mismatch in charge can set off a BRMIX warning there. The form and spin that it starts from were the lowest at this charge in HSE06, in a search of many sites, shapes and spins in our DFT code, on an earlier build, in which this charge is stable for some Fermi levels. That leaves out states whose carrier spreads into the host's bands. Such a search misses a lower form in about 4% of cases. r²SCAN relaxed that start, and moved the light atom (H#1) by ±0.02 Å along three axes. The other force constants began as the perfect supercell's in r²SCAN, with guessed springs for new bonds. Those that a local mode needs were then calculated, by further moves along it, until at least 95% of it lay along calculated moves. That analysis is by our own code. To compare methods, r²SCAN, the screened hybrid HSE06 and the GGAs PBEsol and RPBE were each set to relax the defect in a cell of 64 sites with one k-point, and to move it there along the highest of those modes, up to three (only the highest of a degenerate set), allowing for a small change in their shape. All keep that one lattice. Each method's own would change its values. A stretch's anharmonic levels solve Schrödinger's equation on r²SCAN's curve along that mode alone. That leaves out its coupling to bends, rotation and the neighbours' own motion, which matters most for H between two atoms or in a strong hydrogen bond. There is no dispersion term, spin–orbit coupling, temperature or zero-point expansion of the lattice.", "lab_check": "For modes of H, r²SCAN passed a check against 43 measured lines, mostly stretches, in Si, Ge, III–V and II–VI compounds and oxides. Taking the anharmonic fundamental where one is given, it was 3.3% off on average and 12% at worst, and its changes between defects in one host were 15% off, with the right sign in all 61 that were over 3%. Ten of those stretches have only a harmonic value, which was 5% too high on average. With the same anharmonic shifts, HSE06 was about 4% off (mostly too high), PBEsol 6% (mostly too low) and RPBE 3%. Over both H and heavier atoms, 45 isotope shifts were 4.6% off. Most of the measured lines were read in abstracts, reviews and tables, and no mode in a gap of the host's bands was among them.", "known_error": "No larger cell was tried in this host. In silicon, a cell of this size with this k-mesh mostly gave wavenumbers up to 3% lower than one of 216 sites, and another structure for H beside Pt or Ag. Harder PAW files at 950 eV changed 115 defects' modes by 0.5% on average and 7% at most. Moving every atom changed three defects' by at most 0.2%. A mode near a band's edge can count as local in one cell and not in another, and one can be missed if it's weakly localised, above all in a gap, or if it lies mostly on a displaced neighbour. Under 1,000 cm⁻¹ HSE06's values, which come from its forces, are now and then rough. ", "definitions": "A local mode here lies outside the perfect crystal's phonon bands (over 1% above their top, or in a gap and 2.5% clear of them), and has at least 30% of its kinetic energy on the light atoms and their neighbours. The defect's other atoms may have modes of their own, which are given apart, and only where they were calculated and lie over 2% above the bands. The point group is that of the atoms within about 3 Å of the defect, to 0.05 Å. Modes that it makes degenerate are given as one, at their mean, since the cell's shape and its k-points can split them, and can lower the point group too. Wavenumbers are harmonic unless they're called anharmonic, and are for each element's commonest isotope. Whether a mode shows in infrared absorption or Raman scattering isn't calculated. A light atom's force constants and own wavenumbers are with every other atom held, along its three principal axes, and aren't lines of a spectrum. Its quartiles are those of the wavenumbers among which its kinetic energy along that axis is shared once all atoms move. Inside the host's bands these are rough, since they rest mostly on the perfect crystal's force constants, and are no sharp lines. A small v is a vacancy.", "notes": ["A light atom's bond is 0.6% off that of the search, whose cell had 216 sites, so this cell may be too small for it."], "structure_in_r²SCAN": {"shape": "One H lies between the sites, with 1 As at 1.53 Å. One As lies on a 4-fold site of B, with 4 As at 2.34 to 2.54 Å. Those two atoms are 4.07 Å apart.", "point_group": "C3v", "atoms_Å": {"H#1": "0.000 0.000 0.000", "As#2": "-0.885 0.886 0.885", "As#3": "-2.351 2.351 2.351"}, "largest_force_left_eV/Å": 0.006}, "electrons_in_r²SCAN": {"net_spin_μB": 0, "least_gap_within_one_spin_at_the_k_point_eV": 2.0, "energies_of_other_net_spins_above_it_unrelaxed_with_64_sites_and_one_k_point_eV": {"2 μB": 2.02}}, "top_of_the_host's_phonon_bands_in_r²SCAN": "732 cm⁻¹, from the force constants of a perfect cell of 216 sites. Those lack the long-range field of the longest longitudinal optical waves, which may lie higher, or in a gap. Without that field a gap among the optical bands can also close, and a mode in it then isn't listed.", "local_modes": [{"r²SCAN_wavenumber_cm⁻¹": 2061, "degeneracy": 1, "lies": "182% above the host's phonon bands", "motion": "It mainly stretches As#2–H#1.", "shares_of_its_kinetic_energy": {"H#1": 0.99}, "moves_for_a_longest_of_1": {"H#1": "0.58 -0.58 -0.58"}, "changes_of_bonds_with_those_moves": {"H#1–As#2": 1.01}, "direction_of_H#1's_move": "0° from a ⟨111⟩ direction", "isotopes_in_r²SCAN": [{"change": "D in place of H at H#1", "wavenumber_cm⁻¹": 1464, "shift_cm⁻¹": -596.4, "ratio_of_H's_to_D's": 1.407}], "anharmonic_in_r²SCAN": {"fundamental_cm⁻¹": 1975, "change_from_the_harmonic_%": -4.1, "first_overtone_cm⁻¹": 3871, "fundamental_with_D_cm⁻¹": 1420, "ratio_of_H's_to_D's": 1.391, "change_in_As#2–H#1_in_Å_and_energy_in_eV": ["-0.326 1.488", "-0.163 0.276", "0.000 0.000", "0.163 0.159", "0.326 0.500", "0.489 0.904"]}, "by_method_with_64_sites_and_one_k_point_cm⁻¹": {"r²SCAN": 2055, "HSE06": 2067, "PBEsol": 1909, "RPBE": 1940}, "methods'_range_as_%_of_their_mean": 7.9}, {"r²SCAN_wavenumber_cm⁻¹": 1119, "degeneracy": 2, "split_in_this_cell_into_cm⁻¹": [1119, 1119], "lies": "53% above the host's phonon bands", "motion": "H#1 moves across its bond to As#2: a bend, or wag.", "shares_of_its_kinetic_energy": {"H#1": 0.96}, "isotopes_in_r²SCAN": [{"change": "D in place of H at H#1", "wavenumber_cm⁻¹": 823, "shift_cm⁻¹": -296.3, "ratio_of_H's_to_D's": 1.36}], "by_method_with_64_sites_and_one_k_point_cm⁻¹": {"r²SCAN": 1113, "HSE06": 1154, "PBEsol": 1087, "RPBE": 1098}, "methods'_range_as_%_of_their_mean": 6.0}], "light_atoms_in_r²SCAN": [{"atom": "H#1", "neighbours_Å": {"As#2": 1.534}, "principal_axes": [{"axis": "-0.58 0.58 0.58", "force_constant_eV/Å²": 15.6, "own_wavenumber_cm⁻¹": 2052, "quartiles_cm⁻¹": [2060, 2060, 2060]}, {"axis": "0.34 -0.48 0.81", "force_constant_eV/Å²": 4.53, "own_wavenumber_cm⁻¹": 1105, "quartiles_cm⁻¹": [1120, 1120, 1120]}, {"axis": "0.74 0.66 0.08", "force_constant_eV/Å²": 4.52, "own_wavenumber_cm⁻¹": 1104, "quartiles_cm⁻¹": [1120, 1120, 1120]}], "harmonic_zero_point_energy_saved_by_D_meV": 77}], "bonds_by_method_with_64_sites_and_one_k_point_Å": {"H#1–As#2": {"r²SCAN": 1.537, "HSE06": 1.539, "PBEsol": 1.57, "RPBE": 1.564}}, "host_crystal": {"primitive_cell_Å": ["2.3922 -2.3922 0.0000", "-2.3922 0.0000 -2.3922", "2.3922 2.3922 0.0000"], "supercell_matrices": {"64 sites": [[-2, 0, 2], [-2, 0, -2], [-2, -4, -2]]}}, "run_times": ["r²SCAN relaxation, force constants and local modes, in VASP, in the small cell, on a 2×2×2 k-mesh (65 atoms): 1,891 s on 16 vCPUs (AMD EPYC).", "r²SCAN relaxation and displacements, in VASP, in the small cell (65 atoms): 275 s on 16 vCPUs (Intel Xeon).", "HSE06 relaxation and displacements, in VASP, in the small cell (65 atoms): 256 s on 32 vCPUs (Intel Xeon).", "PBEsol relaxation and displacements, in VASP, in the small cell (65 atoms): 121 s on 16 vCPUs (AMD EPYC).", "RPBE relaxation and displacements, in VASP, in the small cell (65 atoms): 139 s on 16 vCPUs (Intel Xeon).", "r²SCAN single point at another spin, in VASP, in the small cell (65 atoms): 39 s on 16 vCPUs (AMD EPYC)."]}